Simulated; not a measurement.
{"subject": "Segregation of S to the (10-12)[1-210] symmetric tilt boundary of Ru (hcp)", "series": ["Guests at the (10-12)[1-210] symmetric tilt boundary of Ru (hcp), in which the guest changes", "S at the grain boundaries of Ru (hcp), in which the boundary changes", "S at the (10-12)[1-210] symmetric tilt boundary of hcp metals, in which the host changes"], "method": "Plane-wave PAW r²SCAN, at a cutoff of 450 eV, with no spin–orbit coupling, zero-point energy or entropy. The periodic cell has 128 sites and one guest for every 0.69 nm² of the boundary, 8.3 Å from its images. Its size is fixed, and its second boundary, whose atoms are held, is 12.7 Å away. The learned potential PET-MAD proposed forms at the boundary from 55 starts. r²SCAN relaxed 6 of those forms, mostly the likeliest to be lowest. The perfect crystal, in a cell of 96 sites, was searched likewise. The starts had the guest both on sites and in holes, and an atom that it replaces goes to the perfect crystal. A guest beside a vacancy wasn't tried, and a large one may lie lower there. Relaxations ran to 0.015 eV/Å, looser than the program's default, on 6 k-points with a Gaussian smearing of 0.25 eV. Each energy is a single point on 36 k-points, at a smearing of 0.15 eV, with a search for lower electronic states, extrapolated to no smearing. In those the program solves a few k-points and interpolates to the rest, which isn't its default, and the search's trials take a coarser mesh. The other cells' meshes are about as dense. The other methods are such single points on r²SCAN's lowest structures, scaled to their own volume of Ru: PBEsol (360 eV, lengths × 0.9954) and RPBE (360 eV, lengths × 1.0116). Neighbours are an element's atoms up to 1.25 times as far as its nearest. A segregation energy is a form's energy less that of the guest's lowest form in the perfect crystal, so a negative one means that the boundary binds it. Whether the guest would dissolve or precipitate isn't tested.", "known_errors": "In our tests on 14 cases in metals, twice the area moved the lowest segregation energy by 0.04 eV on average (6% of the mean size, and at most 0.20 eV), and the change in the work of separation by 0.05 eV on average (5% of the mean size, and at most 0.39 eV). Harder searches on other potentials found a form over 0.05 eV lower, in the bulk or at the boundary, in none of 40 random cases, and on the faces in 1 of 40.", "lab_check": "This sort missed its lab check, of segregation energies in metals. Differences between guests' enthalpies in one metal were off by 0.43 eV, or 139% of their measured size. The median of three of our higher-energy boundaries stood for a polycrystal. Ours is the lowest site's energy at 0 K, while a measurement is made hot, and averages over many sites.", "clean_boundary": {"method": "r²SCAN", "crystal": "hcp", "disorientation_deg": 84.59, "energy_J_m2": 0.97, "excess_volume_A": 0.09, "work_of_separation_J_m2": 5.69, "roomiest_hole_radius_A": 1.89, "roomiest_hole_radius_in_the_bulk_A": 1.89, "repeat_in_coincidence_cells": 1, "found_by": "A search of 2,447 trials on interatomic potentials, ranked by the learned PET-MAD, varied the grains' slide, the boundary's number of atoms and its repeat, at the crystal's composition. r²SCAN relaxed the lowest candidates, and this is the lowest of those that ended soundly, or the simplest that ties with it."}, "in_the_perfect_crystal": [{"form": "in place of Ru", "r²SCAN": {"site_without_the_guest": {"neighbours": "12 Ru at a mean 2.67 Å", "Voronoi_volume_A3": 13.5}, "guest_off_that_site_A": 0.47, "guest_to_neighbours_A": {"Ru": [2.36, 2.37, 2.53, 2.53, 2.54, 2.54, 2.8, 2.81]}, "guest_Voronoi_volume_A3": 13.7, "largest_move_of_the_host_A": 0.06, "guest_Bader_charge_e": -0.56}}], "at_the_boundary": [{"form": "in place of Ru, on the plane (the tightest site)", "such_places_per_nm2": 5.84, "r²SCAN": {"site_without_the_guest": {"neighbours": "11 Ru at a mean 2.61 Å", "Voronoi_volume_A3": 12.9}, "guest_to_neighbours_A": {"Ru": [2.4, 2.4, 2.41, 2.41, 2.41, 2.76, 2.76, 2.76, 2.77, 2.83, 2.83]}, "guest_Voronoi_volume_A3": 12.6, "largest_move_of_the_host_A": 0.12, "guest_Bader_charge_e": -0.61, "segregation_energy_eV": -1.46}}, {"form": "in place of Ru, 1.9 Å from the plane", "such_places_per_nm2": 11.68, "r²SCAN": {"site_without_the_guest": {"neighbours": "12 Ru at a mean 2.69 Å", "Voronoi_volume_A3": 13.6}, "guest_off_that_site_A": 0.33, "guest_to_neighbours_A": {"Ru": [2.39, 2.4, 2.42, 2.48, 2.57, 2.63, 2.68, 2.7, 2.96]}, "guest_Voronoi_volume_A3": 13.5, "largest_move_of_the_host_A": 0.16, "guest_Bader_charge_e": -0.6, "segregation_energy_eV": -0.88}}, {"form": "interstitial, 1.1 Å from the plane", "such_places_per_nm2": 11.68, "r²SCAN": {"nearest_site_of_the_clean_cell_A": 1.73, "guest_to_neighbours_A": {"Ru": [2.14, 2.16, 2.16, 2.19, 2.42, 2.42]}, "guest_Voronoi_volume_A3": 11.3, "largest_move_of_the_host_A": 0.48, "guest_Bader_charge_e": -0.53, "segregation_energy_eV": -0.82}}, {"form": "in place of Ru, 1.1 Å from the plane", "such_places_per_nm2": 11.68, "r²SCAN": {"site_without_the_guest": {"neighbours": "12 Ru at a mean 2.68 Å", "Voronoi_volume_A3": 13.6}, "guest_off_that_site_A": 0.6, "guest_to_neighbours_A": {"Ru": [2.3, 2.3, 2.49, 2.52, 2.52, 2.82, 2.82, 2.83, 2.84]}, "guest_Voronoi_volume_A3": 13.7, "largest_move_of_the_host_A": 0.12, "guest_Bader_charge_e": -0.57, "segregation_energy_eV": -0.58}}, {"form": "in place of Ru, 2.9 Å from the plane", "such_places_per_nm2": 11.68, "r²SCAN": {"site_without_the_guest": {"neighbours": "12 Ru at a mean 2.68 Å", "Voronoi_volume_A3": 13.6}, "guest_off_that_site_A": 0.38, "guest_to_neighbours_A": {"Ru": [2.39, 2.41, 2.45, 2.45, 2.56, 2.69, 2.72, 2.76, 2.82]}, "guest_Voronoi_volume_A3": 13.4, "largest_move_of_the_host_A": 0.24, "guest_Bader_charge_e": -0.59, "segregation_energy_eV": -0.56}}, {"form": "in place of Ru, on the plane (the roomiest site)", "such_places_per_nm2": 5.84, "r²SCAN": {"site_without_the_guest": {"neighbours": "13 Ru at a mean 2.79 Å", "Voronoi_volume_A3": 14.8}, "guest_off_that_site_A": 0.54, "guest_to_neighbours_A": {"Ru": [2.37, 2.37, 2.38, 2.38, 2.79, 2.8]}, "guest_Voronoi_volume_A3": 14.9, "largest_move_of_the_host_A": 0.1, "guest_Bader_charge_e": -0.53, "segregation_energy_eV": -0.45}}], "lowest_form": {"segregation_energy_eV": {"r²SCAN": -1.46, "PBEsol": -1.52, "RPBE": -1.32}, "agreement": "The methods agree on the sign. In r²SCAN, PBEsol and RPBE the boundary binds the guest. They span 0.20 eV, or 13% of the largest."}, "cohesion": {"method": "The cell is parted at the weakest cut that was found for the clean boundary (others may be as weak) by 13 Å of vacuum, with a dipole correction, and relaxed. The change in the work of separation is the guest's energy on the faces less that in its lowest form at the boundary (Rice and Wang's measure), so a positive one strengthens it and a negative one embrittles it. This is ideal brittle parting, with no plasticity, and it matters only as far as the guest gathers there. r²SCAN relaxed 5 of the potential's forms on the faces.", "lab_check": "This sort passed its lab check, of the sign of a guest's effect on cohesion in metals. Most of those measurements are loose, and the size of the change is unchecked.", "with_the_guest_in_its_lowest_form_on_or_just_under_either_face": {"form": "added, 0.3 Å beyond the outermost plane of a face", "r²SCAN": {"guest_to_neighbours_A": {"Ru": [2.39, 2.39, 2.44, 2.44, 2.71]}, "largest_move_of_the_host_A": 0.1, "guest_Bader_charge_e": -0.59, "change_in_work_function_eV": -0.03, "segregation_energy_eV": -4.8}, "change_in_work_of_separation_eV_per_guest": {"r²SCAN": -3.34, "PBEsol": -3.16, "RPBE": -3.16}, "at_this_coverage": {"r²SCAN": {"J_m2": -0.78, "percent_of_the_clean_work": -13.7}}, "agreement": "The methods agree on the sign. In r²SCAN, PBEsol and RPBE it lowers the work of separation of the boundary. They span 0.18 eV, or 5% of the largest."}, "with_the_guest_left_where_that_cut_finds_it": {"form": "1.7 Å beyond the outermost plane of a face, with one Ru site left empty on the other face", "r²SCAN": {"site_without_the_guest": {"neighbours": "9 Ru at a mean 2.64 Å"}, "guest_to_neighbours_A": {"Ru": [2.22, 2.22]}, "largest_move_of_the_host_A": 0.16, "guest_Bader_charge_e": -0.51, "change_in_work_function_eV": 0.48, "segregation_energy_eV": -2.82}, "change_in_work_of_separation_eV_per_guest": {"r²SCAN": -1.36, "PBEsol": -0.86, "RPBE": -1.48}, "at_this_coverage": {"r²SCAN": {"J_m2": -0.32, "percent_of_the_clean_work": -5.6}}, "agreement": "The methods agree on the sign. In r²SCAN, PBEsol and RPBE it lowers the work of this parting, which isn't the easiest. They span 0.62 eV, or 42% of the largest."}}, "structure": {"about": "The lowest form at the boundary, relaxed in r²SCAN, in Å, from the guest outwards. The boundary is normal to z.", "cell": [[5.408, 6.333, 0.0], [-5.408, 6.333, 0.0], [0.0, 0.0, 25.388]], "atoms": "S 0.00 0.00 0.00; Ru 1.34 0.66 -1.88; Ru -1.34 0.67 -1.88; Ru 1.34 0.67 1.88; Ru -1.34 0.67 1.88; Ru 0.00 2.41 0.00; Ru 1.35 -2.02 -1.31; Ru -1.36 -2.02 -1.31; Ru 1.35 -2.02 1.32; Ru -1.36 -2.02 1.32; Ru 2.83 -0.19 0.00; Ru -2.83 -0.19 0.00; Ru 0.00 -1.06 -3.41; Ru 0.00 -1.06 3.42; Ru 2.71 2.40 0.00; Ru -2.71 2.40 0.00; Ru 0.00 -3.90 0.00; Ru 0.00 2.68 -2.91; Ru 0.00 2.68 2.91; Ru 2.70 -1.06 -3.43; Ru -2.70 -1.06 -3.43; Ru 2.70 -1.06 3.43; Ru -2.70 -1.06 3.43; Ru 4.07 0.70 -1.96; Ru -4.07 0.70 -1.96; Ru 4.07 0.70 1.97; Ru -4.07 0.70 1.97; Ru 0.00 -3.63 -2.91; Ru 0.00 -3.63 2.92; Ru 1.34 4.29 1.31; Ru 1.34 4.29 -1.31; Ru -1.34 4.29 1.31; Ru -1.34 4.29 -1.31; Ru 2.71 2.69 -2.88; Ru -2.71 2.69 -2.87; Ru 2.71 2.69 2.88; Ru -2.71 2.69 2.88; Ru 1.35 0.93 -4.50; Ru -1.35 0.93 -4.50; Ru 1.35 0.93 4.50; Ru -1.35 0.93 4.50; Ru 1.35 -2.81 -5.01; Ru -1.36 -2.81 -5.01; Ru 1.35 -2.81 5.02; Ru -1.36 -2.81 5.02; Ru 0.00 -0.80 -6.06; Ru 0.00 -0.80 6.06; Ru 4.05 0.93 -4.53; Ru -4.06 0.93 -4.53; Ru 4.05 0.93 4.53; Ru -4.06 0.93 4.53; Ru 0.00 6.15 0.00; Ru 1.35 3.52 -5.01; Ru -1.36 3.52 -5.01; Ru 1.35 3.52 5.01; Ru -1.36 3.52 5.01; Ru 0.00 5.27 -3.45; Ru 0.00 5.27 3.45; Ru 2.70 -0.80 -6.06; Ru -2.71 -0.80 -6.06; Ru 2.70 -0.80 6.07; Ru -2.71 -0.80 6.07; Ru 0.00 1.79 -6.60; Ru 0.00 1.79 6.60; Ru 2.70 1.80 -6.61; Ru -2.70 1.80 -6.61; Ru 2.70 1.80 6.61; Ru -2.70 1.80 6.61; Ru 0.00 -4.53 -6.61; Ru 0.00 -4.53 6.61; Ru 1.35 -2.52 -7.66; Ru -1.35 -2.52 -7.66; Ru 1.35 -2.52 7.66; Ru -1.35 -2.52 7.66; Ru 0.00 5.53 -6.07; Ru 0.00 5.53 6.07; Ru 1.35 0.07 -8.15; Ru -1.35 0.07 -8.15; Ru 1.35 0.07 8.16; Ru -1.35 0.07 8.16; Ru 1.35 3.81 -7.66; Ru -1.35 3.81 -7.66; Ru 1.35 3.81 7.66; Ru -1.35 3.81 7.66; Ru 4.05 0.07 -8.16; Ru -4.06 0.07 -8.16; Ru 4.05 0.07 8.16; Ru -4.06 0.07 8.16; Ru 0.00 2.06 -9.24; Ru 0.00 2.06 9.25; Ru 2.70 2.06 -9.24; Ru -2.71 2.06 -9.24; Ru 2.70 2.06 9.25; Ru -2.71 2.06 9.25; Ru 0.00 -1.70 -9.77; Ru 0.00 -1.70 9.77; Ru 0.00 -4.27 -9.24; Ru 0.00 -4.27 9.25; Ru 2.70 -1.69 -9.77; Ru -2.71 -1.69 -9.77; Ru 2.70 -1.69 9.77; Ru -2.71 -1.69 9.77; Ru 0.00 4.64 -9.77; Ru 0.00 4.64 9.77; Ru 1.35 0.30 -10.74; Ru -1.36 0.30 -10.74; Ru 1.35 0.30 10.74; Ru -1.36 0.30 10.74; Ru 4.05 0.30 -10.74; Ru -4.06 0.30 -10.74; Ru 4.05 0.30 10.74; Ru -4.06 0.30 10.74; Ru 1.35 3.03 -11.38; Ru -1.36 3.03 -11.38; Ru 1.35 3.03 11.39; Ru -1.36 3.03 11.39; Ru 1.35 -3.30 -11.38; Ru -1.36 -3.30 -11.38; Ru 1.35 -3.30 11.39; Ru -1.36 -3.30 11.39; Ru 0.00 1.18 -12.69; Ru 0.00 -1.41 -12.69; Ru 2.70 1.18 -12.69; Ru -2.71 1.18 -12.69; Ru 2.70 -1.41 -12.69; Ru -2.71 -1.41 -12.69; Ru 0.00 4.93 -12.69; Ru 0.00 -5.15 -12.69"}, "run_times": ["relaxations with the learned potential PET-MAD, which propose the guest's sites, 3 runs (96 to 128 atoms): 98 to 466 s each on 16 vCPUs (AMD EPYC).", "r²SCAN relaxation, 13 runs (96 to 129 atoms): 79 to 667 s each on 8 vCPUs (AMD EPYC).", "r²SCAN single point, with a search for lower electronic states, in the DFT code, 2 runs (96 atoms): 659 to 876 s each on 8 vCPUs (AMD EPYC).", "PBEsol stresses of the perfect crystal, for its lattice, in the DFT code (2 atoms): 13 s on 16 vCPUs (AMD EPYC).", "PBEsol single point, with a search for lower electronic states, in the DFT code, 2 runs (96 atoms): 295 to 444 s each on 8 vCPUs (AMD EPYC).", "RPBE stresses of the perfect crystal, for its lattice, in the DFT code (2 atoms): 13 s on 16 vCPUs (AMD EPYC).", "RPBE single point, with a search for lower electronic states, in the DFT code, 2 runs (96 atoms): 255 to 619 s each on 8 vCPUs (AMD EPYC).", "r²SCAN single point, with a search for lower electronic states, in the DFT code (128 atoms): 493 s on 16 vCPUs (AMD EPYC).", "r²SCAN single point, with a search for lower electronic states, in the DFT code, 3 runs (128 to 129 atoms): 48 to 90 s each on one H100.", "r²SCAN single point, with a search for lower electronic states, in the DFT code, 7 runs (128 to 129 atoms): 39 to 107 s each on one H200.", "PBEsol single point, with a search for lower electronic states, in the DFT code, 5 runs (128 to 129 atoms): 20 to 27 s each on one H200.", "RPBE single point, with a search for lower electronic states, in the DFT code, 5 runs (128 to 129 atoms): 20 to 31 s each on one H200.", "r²SCAN relaxation (129 atoms): 19 s on one H100.", "r²SCAN relaxation, 5 runs (128 to 129 atoms): 13 to 21 s each on one H200."]}